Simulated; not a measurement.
{"series": "Paramagnetic pairs with Mg on a site of Hf in polar orthorhombic HfO₂, at the charge 0", "what_changes": "its partner (a small v is a vacancy)", "about": "These values are gathered from the members' own records, and the series may have further members that aren't given here. A pair of members is compared in the methods that have both. The methods disagree on it if two put it in opposite orders, each by more than any stated margin, and it's otherwise too close to tell if one is within that margin. Signs are counted likewise. A percentage is null where the mean size is within the margin. Agreement between methods doesn't show that they're right.", "quantities": [{"quantity": "the principal hyperfine coupling of ¹⁷⁷Hf, for the shell and along the axis where it's largest in HSE06, in MHz", "methods_and_checks": ["These are calculated by DFT in VASP, in HSE06, a dielectric-dependent PBE0, r²SCAN and PBEsol, all at HSE06's static structure, with no spin–orbit coupling. Even in the hybrids, a small isotropic part can be off by tens of per cent or more for that reason, as each record's tests on radicals show. Each cell has one k-point. For the same spin density a coupling goes as 1/S. Against measured couplings, HSE06's median error in size was 7% for nuclei other than transition-metal guests' own, which passed our check, and 39% for those, which missed it: d³ and d⁵ ions were too small, and the d⁷ and d⁸ ions of Co, Ni and Cu too large."], "members": [{"member": "F_O, S = 1/2", "note": "on site 1 of O's 2 kinds (3 Hf at a mean 2.10 Å in the crystal); its own record has a further note; never the lowest charge", "HSE06": -16.5, "DD-PBE0": -15.9, "r²SCAN": -15.8, "PBEsol": -12.2}, {"member": "H_i, S = 1/2", "note": "its own record has a further note; never the lowest charge", "HSE06": -16.7, "DD-PBE0": -16.0, "r²SCAN": -15.9, "PBEsol": -12.1}, {"member": "La_Hf, S = 1/2", "note": "its own record has a further note", "HSE06": -22.1, "DD-PBE0": -21.3, "r²SCAN": -21.7, "PBEsol": -16.8}, {"member": "Sc_Hf, S = 1/2", "note": "its own record has a further note; perhaps not the lowest state", "HSE06": -21.4, "DD-PBE0": -20.5, "r²SCAN": -20.7, "PBEsol": -15.4}, {"member": "Ta_Hf, S = 1/2", "note": "its own record has a further note; never the lowest charge", "HSE06": -17.1, "DD-PBE0": -16.7, "r²SCAN": -17.0, "PBEsol": -13.8}, {"member": "Y_Hf, S = 1/2", "note": "its own record has a further note", "HSE06": -21.6, "DD-PBE0": -20.8, "r²SCAN": -21.0, "PBEsol": -15.9}], "agreement": {"margin": 1.0, "all methods": {"on_each_member's_sign": {"agree": 6, "disagree": 0}, "on_each_pair's_order": {"agree": 9, "disagree": 0, "too_close_to_tell": 6}}, "DD-PBE0 against HSE06": {"on_each_member's_sign": {"agree": 6, "disagree": 0}, "on_each_pair's_order": {"agree": 9, "disagree": 0, "too_close_to_tell": 6}, "mean_difference": 0.7, "mean_absolute_difference_as_percent_of_the_mean_size": 3.6, "mean_absolute_difference_in_changes_between_members_as_percent_of_their_mean_size": 6.8}, "r²SCAN against HSE06": {"on_each_member's_sign": {"agree": 6, "disagree": 0}, "on_each_pair's_order": {"agree": 9, "disagree": 0, "too_close_to_tell": 6}, "mean_difference": 0.55, "mean_absolute_difference_as_percent_of_the_mean_size": 2.9, "mean_absolute_difference_in_changes_between_members_as_percent_of_their_mean_size": 9.6}, "PBEsol against HSE06": {"on_each_member's_sign": {"agree": 6, "disagree": 0}, "on_each_pair's_order": {"agree": 9, "disagree": 0, "too_close_to_tell": 6}, "mean_difference": 4.87, "mean_absolute_difference_as_percent_of_the_mean_size": 25.3, "mean_absolute_difference_in_changes_between_members_as_percent_of_their_mean_size": 39.1}}}, {"quantity": "the principal hyperfine coupling of ¹⁷O, for the shell and along the axis where it's largest in HSE06, in MHz", "methods_and_checks": ["These are calculated by DFT in VASP, in HSE06, a dielectric-dependent PBE0, r²SCAN and PBEsol, all at HSE06's static structure, with no spin–orbit coupling. Even in the hybrids, a small isotropic part can be off by tens of per cent or more for that reason, as each record's tests on radicals show. Each cell has one k-point. For the same spin density a coupling goes as 1/S. Against measured couplings, HSE06's median error in size was 7% for nuclei other than transition-metal guests' own, which passed our check, and 39% for those, which missed it: d³ and d⁵ ions were too small, and the d⁷ and d⁸ ions of Co, Ni and Cu too large."], "members": [{"member": "F_O, S = 1/2", "note": "on site 1 of O's 2 kinds (3 Hf at a mean 2.10 Å in the crystal); its own record has a further note; never the lowest charge", "HSE06": -299.0, "DD-PBE0": -291.0, "r²SCAN": -323.0, "PBEsol": -205.0}, {"member": "H_i, S = 1/2", "note": "its own record has a further note; never the lowest charge", "HSE06": -300.0, "DD-PBE0": -292.0, "r²SCAN": -325.0, "PBEsol": -206.0}, {"member": "La_Hf, S = 1/2", "note": "its own record has a further note", "HSE06": -286.0, "DD-PBE0": -277.0, "r²SCAN": -307.0, "PBEsol": -200.0}, {"member": "Sc_Hf, S = 1/2", "note": "its own record has a further note; perhaps not the lowest state", "HSE06": -286.0, "DD-PBE0": -278.0, "r²SCAN": -307.0, "PBEsol": -196.0}, {"member": "Ta_Hf, S = 1/2", "note": "its own record has a further note; never the lowest charge", "HSE06": -301.0, "DD-PBE0": -293.0, "r²SCAN": -326.0, "PBEsol": -208.0}, {"member": "Y_Hf, S = 1/2", "note": "its own record has a further note", "HSE06": -286.0, "DD-PBE0": -277.0, "r²SCAN": -307.0, "PBEsol": -199.0}], "agreement": {"margin": 1.0, "all methods": {"on_each_member's_sign": {"agree": 6, "disagree": 0}, "on_each_pair's_order": {"agree": 10, "disagree": 0, "too_close_to_tell": 5}}, "DD-PBE0 against HSE06": {"on_each_member's_sign": {"agree": 6, "disagree": 0}, "on_each_pair's_order": {"agree": 10, "disagree": 0, "too_close_to_tell": 5}, "mean_difference": 8.33, "mean_absolute_difference_as_percent_of_the_mean_size": 2.8, "mean_absolute_difference_in_changes_between_members_as_percent_of_their_mean_size": 6.2}, "r²SCAN against HSE06": {"on_each_member's_sign": {"agree": 6, "disagree": 0}, "on_each_pair's_order": {"agree": 10, "disagree": 0, "too_close_to_tell": 5}, "mean_difference": -22.8, "mean_absolute_difference_as_percent_of_the_mean_size": 7.8, "mean_absolute_difference_in_changes_between_members_as_percent_of_their_mean_size": 26.9}, "PBEsol against HSE06": {"on_each_member's_sign": {"agree": 6, "disagree": 0}, "on_each_pair's_order": {"agree": 10, "disagree": 0, "too_close_to_tell": 5}, "mean_difference": 90.7, "mean_absolute_difference_as_percent_of_the_mean_size": 30.9, "mean_absolute_difference_in_changes_between_members_as_percent_of_their_mean_size": 49.2}}}]}